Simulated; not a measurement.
{"material": "P-3m1 Sb₂Te(0001) on P4₃2₁2 ZnP₂(001)", "family": "metals on semiconductors and insulators", "design": {"substrate": "ZnP2", "film": "Sb2Te", "fit": 1}, "method": "One abrupt interface between two stoichiometric slabs in vacuum, at 0 K, with the film strained to the substrate. Indices are on the axes of each space group's standard setting. Each crystal was relaxed beforehand in r²SCAN+rVV10 in VASP. The learned potential PET-MAD ranked its faces and endings, and with D3 chose the arrangement, and but for magnetic metals and some other magnets set the film's thinning and inner displacements and each slab's far face, which DFT holds as they are. r²SCAN+rVV10 in our DFT code (PAW, 480 eV, dipole correction) relaxed up to 6 Å on each side of the interface, and the same atoms of each slab alone, for up to three pairs of endings. The values are those of the pair with the highest work of separation less the cost of its two cuts, which is the potential's less what the bare slabs gain in DFT. Band edges are those of the unstrained bulk crystals in HSE06, plus any spin–orbit shift from r²SCAN in VASP, lined up by the atoms' potentials in each slab's middle, and followed to the interface along any field there.", "check_against_measurements": {"summary": "The barriers were compared with published measurements on 249 pairs, whatever face was measured and with a pair's two barriers related by its measured gap, and were 0.45 eV off for electrons and 0.53 for holes (root mean square), with the largest misses on wide gaps. Their differences between two substrates under one metal beat predicting none, though for electrons only narrowly without the gaps of over 5 eV, but those between two metals on one substrate didn't: they were 0.44 eV off against 0.38, though 70% of those measured at 0.2 eV or more had the right sign. The works were compared with those of 62 pairs, mostly from liquid drops on ceramics or glass and then raised by 28% (the median by which the solid metals' calculated surface energies exceed their liquids' measured surface tensions), and were 0.76 J/m² too high on average, most of all on nitrides, SiC and diamond, and their differences were worse than predicting none (1.04 against 0.54 J/m²). The dipole is unchecked. Where two metals' barriers were calculated to differ by 0.65 eV or more, the measured difference was typically a third of that, so a ranking of metals is the calculation's, and may not hold in real contacts. The 25 electron barriers that were calculated at 0.6 eV or less, with 1.5 eV or more for holes, were 0.5 eV too low on average. About a fifth of the library was added after this comparison: most of its magnets, ordered alloys and semimetals, every crystal of over 24 atoms, and those with Pr, Nd or a noble gas. Eleven electron barriers with those metals, seven of them Cr's, were then 0.77 eV off, or 0.43 without Cr on BN, which was 2.2 eV too low. Three more were stopped unfinished.", "properties": {"electron barrier": {"bar": "missed, with an error in a change of substrate of 0.63 eV, against a bar of 0.40 and 1.31 for predicting no change", "least_change_taken_as_resolved": "0.65 eV"}, "hole barrier": {"bar": "missed, with an error in a change of substrate of 0.80 eV, against a bar of 0.40 and 1.71 for predicting no change", "least_change_taken_as_resolved": "0.8 eV"}}, "failed": {"a barrier's change between two metals on one substrate": "an error of 0.44 eV, against a bar of 0.40 and 0.38 for predicting no change", "work of separation": "an error in a change of 1.04 J/m², against a bar of 0.45 and 0.54 for predicting no change"}}, "known_limit": "Against measurements of liquid metals on crystals with a gap, this method's works of separation did worse than predicting no change. They are those of ideal, clean faces, and can be many times the measured ones, above all on diamond, SiC and nitrides.", "warnings": ["Nothing tests how far the two crystals would react in time, or whether this interface could be grown. Other faces, endings or oxygen contents can give very different values."], "caution": "Some of these results are doubtful; see the notes after them.", "substrate": {"formula": "ZnP2", "space_group": "P4_32_12", "lattice_lengths_A": [5.037, 5.037, 18.366], "face": "(001)", "cells_in_the_ending": 1, "outer_planes_before_relaxing": "ZnP, P₂ at 1.4 Å, ZnP at 2.7 Å", "on_the_relaxed_bare_face": "each element's outermost atom lies at a depth of 0.0 Å for P and 0.4 Å for Zn", "hse06_gap_eV": 2.12, "r2scan_rvv10_gap_without_spin_orbit_coupling_eV": 1.59, "spin_orbit_coupling_included": true, "bare_ionisation_energy_eV": 5.39, "bare_electron_affinity_eV": 3.26}, "film": {"formula": "Sb2Te", "space_group": "P-3m1", "lattice_lengths_A": [4.316, 4.316, 17.768], "face": "(0001)", "cells_in_the_ending": 1, "outer_planes_before_relaxing": "Sb, Sb at 1.5 Å", "on_the_relaxed_bare_face": "each element's outermost atom lies at a depth of 0.0 Å for Sb and 8.3 Å for Te", "note": "The lattice lengths are the unstrained crystal's, and the bare levels the strained film's.", "bare_work_function_eV": 4.12}, "fit": "5 cells of Sb₂Te(0001) on 3 of ZnP₂(001), with [1-100] along [110], in 76.1 Å² and 117 atoms; the film is strained by −1.0% and −4.7% in the plane and +4.6% along its normal", "values": {"electron_barrier_eV": 1.12, "hole_barrier_eV": 1.01, "work_of_separation_J_per_m2": 0.44, "shortest_distance_across_A": 2.71, "interface_dipole_eV": -0.27}, "standard_errors": {}, "definitions": {"electron_barrier_eV": "The substrate's conduction edge less the Fermi level.", "hole_barrier_eV": "The Fermi level less the substrate's valence edge.", "work_of_separation_J_per_m2": "The energy to part the interface into two relaxed slabs, with the film still strained.", "shortest_distance_across_A": "The shortest distance between an atom of the substrate and one of the film.", "interface_dipole_eV": "How far joining raises the film's levels against the substrate's, from where a common vacuum level puts them."}, "search": ["the learned potential PET-MAD, with D3's dispersion, relaxed 32 placings of 2 pairs of endings, and has a work of separation of 0.55 J/m² for this one", "ZnP₂ ends, before relaxing and in one cell of its face, in ZnP, P₂ at 1.4 Å, ZnP at 2.7 Å", "Sb₂Te ends, before relaxing and in one cell of its face, in Sb, Sb at 1.5 Å"], "other_endings": ["in the same DFT with Sb₂Te ending in Te, Sb at 1.7 Å, which ranks 0.08 J/m² behind: electron barrier 1.10 eV, hole barrier 1.03 eV, dipole −0.24 eV and work of separation 0.36 J/m², with a bare work function of 4.13 eV for Sb₂Te and Te–Zn nearest across (its joined cell's furthest atom, of Zn, moved 0.24 Å)"], "bonding": "shortest distance across 2.71 Å (Sb–Zn, the film's atom first); contacts within 1.17 times their covalent radii and 0.7 Å of both atoms' shortest: Sb–Zn 3.9 per nm² at 2.71–3.00 Å", "structure": {"cell_A": [[5.037, 5.037, 0.0], [-10.073, 5.037, 0.0], [0.0, 0.0, 48.0]], "symbols": "Zn P P P P Zn Zn P P P P Zn Zn P P P P Zn Zn P P P P Zn Zn P P P P Zn Zn P P P P Zn Zn P P P P Zn Zn P P P P Zn Zn P P P P Zn Zn P P P P Zn Zn P P P P Zn Zn P P P P Zn Te Sb Te Sb Te Sb Sb Sb Sb Te Sb Te Sb Te Sb Sb Sb Sb Te Sb Te Sb Te Sb Sb Sb Sb Te Sb Te Sb Te Sb Sb Sb Sb Te Sb Te Sb Te Sb Sb Sb Sb", "substrate_atoms": 72, "positions_from_the_learned_potential_A": [[-8.04, 4.4, 7.05], [-1.41, 6.05, 6.64], [-2.4, 7.43, 7.99], [-5.0, 5.07, 8.03], [-4.07, 6.63, 9.23], [-5.73, 3.27, 9.38], [-3.29, 5.72, 11.23], [-6.64, 4.04, 11.39], [-5.08, 4.94, 12.58], [-2.48, 7.46, 12.61], [-0.91, 6.56, 13.81], [-4.26, 8.24, 13.96], [-1.84, 5.81, 15.82], [-3.52, 9.16, 15.98], [-2.61, 7.6, 17.17], [-5.13, 5.0, 17.21], [-6.03, 3.42, 18.4], [-4.35, 6.78, 18.54], [-6.83, 4.34, 20.4], [-3.43, 6.0, 20.52], [-5.0, 5.08, 21.69], [-2.6, 7.63, 21.78], [-4.1, 8.53, 23.03], [-0.69, 6.97, 22.98], [2.03, 4.4, 7.05], [-6.44, 6.05, 6.64], [-7.44, 7.43, 7.99], [0.03, 0.04, 8.03], [0.97, 1.59, 9.23], [-5.73, 8.3, 9.38], [-8.33, 5.72, 11.23], [3.43, 4.04, 11.39], [-5.08, 9.98, 12.58], [-7.51, 7.46, 12.61], [-5.95, 6.56, 13.81], [0.77, 3.2, 13.96], [-6.87, 5.81, 15.82], [1.52, 4.12, 15.98], [2.42, 2.56, 17.17], [4.94, 5.0, 17.21], [-6.02, 8.46, 18.41], [0.69, 1.73, 18.56], [3.28, 4.31, 20.44], [-8.51, 6.01, 20.59], [0.01, 0.06, 21.82], [2.42, 2.6, 21.83], [0.91, 3.59, 23.02], [-5.76, 6.87, 23.0], [-3.0, 4.4, 7.05], [-1.41, 1.01, 6.64], [-2.4, 2.39, 7.99], [0.03, 5.07, 8.03], [0.97, 6.63, 9.23], [-0.7, 3.27, 9.38], [1.74, 5.72, 11.23], [-1.61, 4.04, 11.39], [-0.04, 4.94, 12.58], [-2.48, 2.42, 12.61], [-0.91, 1.52, 13.81], [-4.26, 3.2, 13.96], [3.2, 5.81, 15.82], [-3.52, 4.12, 15.98], [-2.61, 2.56, 17.17], [-0.1, 5.0, 17.21], [-0.98, 3.42, 18.39], [0.69, 6.77, 18.55], [-1.76, 4.34, 20.37], [1.61, 5.99, 20.52], [0.02, 5.13, 21.71], [-2.6, 2.62, 21.73], [-4.04, 3.6, 23.01], [-0.79, 1.95, 23.03], [4.04, 5.35, 41.36], [1.72, 6.04, 39.63], [2.41, 3.72, 37.61], [4.12, 5.43, 35.62], [1.79, 6.12, 33.87], [2.42, 3.73, 31.14], [4.12, 5.44, 29.57], [1.82, 6.07, 27.15], [2.61, 3.74, 25.58], [-4.01, 3.34, 41.36], [-6.34, 4.03, 39.63], [-0.61, 6.74, 37.61], [-3.93, 3.42, 35.62], [-6.27, 4.1, 33.87], [-0.6, 6.75, 31.14], [-3.96, 3.39, 29.56], [-6.27, 4.15, 27.16], [-0.59, 6.77, 25.68], [0.01, 4.34, 41.36], [-2.31, 5.04, 39.63], [-1.62, 2.72, 37.61], [0.1, 4.42, 35.62], [-2.24, 5.11, 33.87], [-1.61, 2.72, 31.14], [0.07, 4.41, 29.55], [-2.29, 5.08, 27.13], [-1.47, 2.69, 25.65], [-7.04, 6.36, 41.36], [0.71, 2.01, 39.63], [-8.67, 4.73, 37.61], [-6.96, 6.44, 35.62], [0.78, 2.09, 33.87], [-8.66, 4.74, 31.14], [-6.94, 6.44, 29.58], [0.85, 2.17, 27.27], [-8.6, 4.9, 25.6], [-3.01, 7.36, 41.36], [-5.33, 8.06, 39.63], [-4.64, 5.74, 37.61], [-2.93, 7.45, 35.62], [-5.26, 8.13, 33.87], [-4.63, 5.74, 31.14], [-2.93, 7.43, 29.55], [-5.17, 8.2, 27.26], [-4.66, 5.91, 25.58]], "relaxed_positions_A": [[-8.04, 4.4, 7.05], [-1.41, 6.05, 6.64], [-2.4, 7.43, 7.99], [-5.0, 5.07, 8.03], [-4.07, 6.63, 9.23], [-5.73, 3.27, 9.38], [-3.29, 5.72, 11.23], [-6.64, 4.04, 11.39], [-5.08, 4.94, 12.58], [-2.48, 7.46, 12.61], [-0.91, 6.56, 13.81], [-4.26, 8.24, 13.96], [-1.84, 5.81, 15.82], [-3.52, 9.16, 15.98], [-2.61, 7.6, 17.17], [-5.13, 5.0, 17.21], [-6.04, 3.43, 18.41], [-4.36, 6.78, 18.54], [-6.81, 4.35, 20.41], [-3.43, 6.02, 20.53], [-4.98, 5.08, 21.71], [-2.58, 7.63, 21.79], [-4.06, 8.55, 23.05], [-0.67, 6.98, 22.97], [2.03, 4.4, 7.05], [-6.44, 6.05, 6.64], [-7.44, 7.43, 7.99], [0.03, 0.04, 8.03], [0.97, 1.59, 9.23], [-5.73, 8.3, 9.38], [-8.33, 5.72, 11.23], [3.43, 4.04, 11.39], [-5.08, 9.98, 12.58], [-7.51, 7.46, 12.61], [-5.95, 6.56, 13.81], [0.77, 3.2, 13.96], [-6.87, 5.81, 15.82], [1.52, 4.12, 15.98], [2.42, 2.56, 17.17], [4.94, 5.0, 17.21], [-6.03, 8.47, 18.41], [0.69, 1.73, 18.57], [3.3, 4.34, 20.44], [-8.5, 6.03, 20.61], [0.03, 0.06, 21.84], [2.43, 2.62, 21.85], [0.94, 3.62, 23.05], [-5.73, 6.9, 22.98], [-3.0, 4.4, 7.05], [-1.41, 1.01, 6.64], [-2.4, 2.39, 7.99], [0.03, 5.07, 8.03], [0.97, 6.63, 9.23], [-0.7, 3.27, 9.38], [1.74, 5.72, 11.23], [-1.61, 4.04, 11.39], [-0.04, 4.94, 12.58], [-2.48, 2.42, 12.61], [-0.91, 1.52, 13.81], [-4.26, 3.2, 13.96], [3.2, 5.81, 15.82], [-3.52, 4.12, 15.98], [-2.61, 2.56, 17.17], [-0.1, 5.0, 17.21], [-0.99, 3.42, 18.4], [0.68, 6.78, 18.55], [-1.75, 4.35, 20.38], [1.62, 6.03, 20.54], [0.03, 5.13, 21.72], [-2.59, 2.63, 21.77], [-4.02, 3.62, 23.06], [-0.75, 1.96, 23.02], [4.04, 5.34, 41.45], [1.71, 6.03, 39.72], [2.4, 3.71, 37.7], [4.12, 5.42, 35.72], [1.78, 6.11, 33.97], [2.42, 3.72, 31.24], [4.12, 5.42, 29.67], [1.81, 6.05, 27.16], [2.58, 3.71, 25.65], [-4.02, 3.32, 41.45], [-6.35, 4.02, 39.72], [-0.62, 6.73, 37.7], [-3.94, 3.41, 35.72], [-6.28, 4.09, 33.97], [-0.61, 6.74, 31.24], [-3.95, 3.39, 29.67], [-6.3, 4.14, 27.16], [-0.59, 6.77, 25.67], [0.01, 4.33, 41.45], [-2.32, 5.03, 39.72], [-1.63, 2.7, 37.7], [0.09, 4.41, 35.72], [-2.25, 5.1, 33.97], [-1.61, 2.71, 31.24], [0.08, 4.4, 29.65], [-2.32, 5.07, 27.12], [-1.48, 2.69, 25.67], [-7.04, 6.35, 41.45], [0.7, 2.0, 39.72], [-8.68, 4.72, 37.7], [-6.96, 6.43, 35.72], [0.77, 2.08, 33.97], [-8.67, 4.72, 31.24], [-6.96, 6.43, 29.67], [0.82, 2.17, 27.35], [-8.65, 4.91, 25.67], [-3.01, 7.35, 41.45], [-5.34, 8.05, 39.72], [-4.65, 5.73, 37.7], [-2.93, 7.43, 35.72], [-5.27, 8.12, 33.97], [-4.64, 5.73, 31.24], [-2.94, 7.42, 29.66], [-5.18, 8.16, 27.32], [-4.65, 5.88, 25.59]], "largest_force_eV_per_A": 0.017}, "notes_on_the_results": {"warnings": ["Sb₂Te has few states at its Fermi level, which its faces, strain or doping can therefore move, and it's calculated without spin–orbit coupling."]}, "run_times": ["structure search with the learned potential PET-MAD and D3 (117 atoms): 215 s on 16 vCPUs (AMD EPYC).", "r²SCAN+rVV10 potentials and edges of a bulk crystal in our DFT code (24 atoms): 7 s on 16 vCPUs (AMD EPYC).", "HSE06 band edges of a bulk crystal in our DFT code (24 atoms): 18 s on 60 vCPUs (AMD EPYC).", "r²SCAN+rVV10 relaxation of a slab in our DFT code, 5 runs (45 to 117 atoms): 45 to 392 s each on 16 vCPUs (AMD EPYC).", "r²SCAN+rVV10 single point of a slab in our DFT code, 2 runs (117 atoms): 374 to 717 s each on 60 vCPUs (Intel Xeon).", "r²SCAN+rVV10 single point of a slab in our DFT code, 3 runs (45 to 72 atoms): 175 to 233 s each on 16 vCPUs (AMD EPYC)."]}